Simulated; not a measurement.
{"film": "amorphous In–Ga–Zn oxide (In:Ga:Zn = 1:1:2)", "defect": "one added O", "series": "Added O atoms in amorphous In–Ga–Zn oxide (In:Ga:Zn = 1:1:2), from site to site", "method": "Plane-wave PAW DFT in our DFT code, at the one k-point (¼, ¼, ¼) and at the film's own fixed lattice. r²SCAN found the structures, with the middle of a smooth cutoff at 330 eV in the searches and then at 540 eV. HSE06, DD-PBE0 and HISS are single points at those structures, at 510 eV. DD-PBE0 has 1/ε∞ = 0.28 of exact exchange, by the film's calculated ε∞, and HISS is a double range-separated hybrid. An even number of electrons was relaxed without spin, and then tested for a lower magnetic state in r²SCAN, but in the hybrids only at a peroxide's saddles with a narrow gap. \"HSE06, relaxed\" is no single point, but has each structure converged again in HSE06. At each charge DFT relaxed starting structures about the site. Where a first round of those gave a form of the wanted sort, with an even number of electrons, a learned potential proposed more. The lowest form of that sort was taken, which needn't be the lowest in the cell. Where hops were searched, it then settled, step by step, into any lower minimum that it reaches with its charge kept, either over less than 0.2 eV or, if that minimum is no hop away, by a way no higher than its lowest hop. The film wasn't annealed about it. At −2 the added O is an oxide ion like the rest, and is taken to be the one that is left over when all O are matched to the perfect film's sites by the least movement. At 0 two O are bonded, as a peroxide. The first starts lay within about 3.5 Å of the chosen O, and were followed wherever they relaxed to. The charge −1, which has one hole within 4.2 Å of the added O, was searched from their forms. A single hole counts as trapped if two atoms have at least 0.45 of its spin in r²SCAN, by Hirshfeld's moments. r²SCAN tends to spread a hole, and to distort the film too little about it. It may find none where a hybrid would, and the hybrids' single points may bind one too weakly. That, or a missed form, would make the correlation energy U too low. So a hole was also relaxed in HSE06 directly, with the metals pushed back from one O near the defect, and the spin set there. It began from r²SCAN's lowest minimum, or from the form with no hole, and r²SCAN's starts may include its result. In \"HSE06, relaxed\", levels and comparisons between sites take the lower of the two forms, unless that hole went over 4.2 Å away. Where it's over 0.1 eV the lower, those comparisons leave out the other methods' values that involve this charge, as a film's means always do. They leave out those values in every method where HSE06's hole didn't stay at the defect, and r²SCAN's lies over 0.2 eV above one that spread or went elsewhere. A hop moves the defect by over 1.5 Å, or changes which anions are bonded to each other. It keeps its charge all the way, and in r²SCAN has a barrier back of at least 0.15 eV. Ways on which the charge leaves for a band weren't aimed at, and don't count. An oxide ion often moves by pushing on the next, so any O within 3 Å of it may make that move. But where the spare's own place moves no more than 1.5 Å, it's called a rearrangement, and isn't ranked among the ion's hops. A peroxide's paths were searched without spin, so a lower one on which its two holes part would be missed. A hop's barrier is r²SCAN's highest saddle over the start, with no zero-point energy or correction for images. Where it has several, those within 0.1 eV of that one were tested too, and some lower ones, as where its prefactor is large. So was every saddle at which a peroxide's bond is over 1.6 Å long, or shared with a third O, as the hybrids raise those. Its rate adds the waiting time over any of them that lengthens the wait by a quarter or more in some method. An untested one may still be the slowest. A rate is along that one way, and counts no time in any minimum but the start. A hop's end may fall further. A single hop may be undone, so these aren't the activation energies of diffusion. Climbing-image nudged elastic bands (NEBs) ran towards the likeliest neighbouring minima. A saddle was sought at each hump, and any that converged was relaxed down both sides, until saddles, or NEBs with no hump, joined the two ends, or a few rounds had run. The lowest hops found are given, with each sort of end in turn. Rates are from harmonic transition-state theory with quantum modes and no thermal expansion, times Skodje and Truhlar's tunnelling factor for a parabolic barrier. A prefactor is one saddle's rate divided by exp(−barrier/kT), so it includes the zero-point energy, which the barrier leaves out. Every method's rate has r²SCAN's prefactor, in which any other mode within 15 cm⁻¹ of zero counts as 15. The modes are the whole cell's, at the lower cutoff. Structures and charges are r²SCAN's. A way that was still unjoined after a few rounds of NEBs was dropped, unless those put it under every joined hop, in which case more were run. In, Ga and Zn count as bonded to O, F or N within 2.65, 2.35 and 2.5 Å, and to Cl within 0.35 more. Two anions are bonded within 2.1 Å, or 2.3 with Cl. A metal's count of O leaves out an added O₂. Its bond to O is broken or made if it passes that length by 0.15 Å on both sides.", "film's_making": "The film is modelled by 8 cubic, periodic and stoichiometric cells of 162 atoms, with no surface and no hydrogen of their own. A learned potential cooled each from a melt, at 30 K/ps from 1,900 to 700 K, at no pressure. Most compositions were cooled more slowly, but those like this one then tend to crystallise. r²SCAN relaxed the cells to zero pressure, though a cube keeps a shear stress of about 1 GPa, and aged them: it put a vacancy (neutral, and +2) or a proton at each O, or a hydride beside each metal atom, relaxed, undid that and relaxed again, and kept any form that was over 0.04 eV lower with no O–O or metal–metal bond. A wider search can still find lower ones. A sputtered or ALD film isn't made so, and its structure may differ.", "known_errors": "At 14 sites of seven such defects in two compositions, r²SCAN's search was repeated with about twice the starts and paths. Two, of F and Cl in an O's place, found lower starts and hadn't ended. Of the others' 14 lowest barriers, eight stayed within 0.05 eV, and six fell, by 3 to 23%, so a lower hop is often missed. Converged again in cells four times as large, in r²SCAN at the lower cutoff, 13 barriers moved by 0.06 eV (root mean square; 4% of their mean), and one of them by about 20%. Another, which moves 26 atoms, didn't converge there. At the same structures, 94 r²SCAN barriers, none of them O₂'s, differed in VASP by 0.05 eV (root mean square; 4% of their mean), and the oxide ion's by 9%. Against the RPA at the same structures, 131 barriers of F, Cl, N₂ and the oxide ion differed by 8% in r²SCAN, 4% in HSE06, 5% in DD-PBE0 and 14% in HISS (root mean squares, over their mean of 1.3 eV). But 31 of a peroxide were on average 5% under the RPA's in r²SCAN, and 28% over it in HSE06, 33% in DD-PBE0 and 55% in HISS. These defects' prefactors weren't tested, and nor was the harmonic approximation.", "lab_check": "We know of no measured barrier or rate that is surely this defect's, so these values are unchecked.", "cell": {"atoms": "In18 Ga18 Zn36 O90", "side_Å": 12.73, "film's_density_g/cm³": 5.67}, "site": "cell 8, site 133, an O that was chosen at random, apart from its cell's others", "charges": [{"charge": "−2", "start": {"it_is": "an oxide ion", "its_anions": [{"atom": "O", "its_metals_(and_how_many_O_each_has)": "Ga at 1.91 Å (5 O), Ga at 1.94 Å (5 O), Zn at 2.01 Å (4 O), Zn at 2.01 Å (4 O)", "Bader_charge_e": -1.31}]}, "other_charges'_lowest_forms,_with_electrons_at_the_conduction_edge": {"0": {"away_Å": 3.2, "over_this_start,_with_that_move_but_no_barrier_eV": {"r²SCAN": 2.28, "HSE06": 2.66, "DD-PBE0": 3.51, "HISS": 3.52, "HSE06, relaxed": 2.72}}, "−1": {"away_Å": 0.1, "over_this_start,_with_that_move_but_no_barrier_eV": {"r²SCAN": 0.84, "HSE06": 1.58, "DD-PBE0": 2.08, "HISS": 2.27, "HSE06, relaxed": 1.6}}}, "search": "22 relaxations at neighbouring places, 16 NEBs and 18 saddles, some of which may be the same", "hops": [{"hop": "the spare oxide ion moves on", "found_by": "the search from cell 8, site 79, which reached this same start", "the_spare's_place_moves,_whichever_O_takes_it,_by_Å": 4.67, "saddles_on_the_way": 3, "film's_change": {"furthest_move": "O by 1.56 Å", "move_over_0.5_Å": "6 O, 1 Ga and 2 Zn", "bonds_broken": "1 In–O, 1 Ga–O and 5 Zn–O", "bonds_made": "1 In–O, 1 Ga–O and 4 Zn–O"}, "saddle": {"its_unstable_mode_moves_most": "O", "moving_O's_metals": "Zn at 1.78 Å (4 O), Ga at 1.81 Å (5 O), Zn at 2.02 Å (4 O)", "atoms_within_3.5_Å_of_the_moving_O_xyz": "O 0.00 0.00 0.00; Zn 1.47 0.61 -0.79; Ga -1.35 0.12 1.20; Zn -1.01 -0.62 -1.64; O -1.96 -1.42 -0.12; O -0.16 1.06 2.60; O -0.02 0.68 -2.79; O 2.49 -1.38 -0.56; O -2.25 1.67 0.77; O 2.57 1.14 0.92; Ga 1.67 0.67 2.42; Ga 1.53 -2.89 -0.07; O -2.03 -0.78 2.61; O 0.46 -3.10 1.38", "imaginary_wavenumber_cm⁻¹": 69}, "end": {"it_is": "an oxide ion", "its_anions": [{"atom": "O", "its_metals_(and_how_many_O_each_has)": "Zn at 1.84 Å (4 O), Ga at 1.86 Å (5 O), Zn at 2.07 Å (4 O)", "Bader_charge_e": -1.29}]}, "end_over_the_start_eV": {"r²SCAN": 1.09, "HSE06": 1.16, "DD-PBE0": 1.17, "HISS": 1.25, "HSE06, relaxed": 1.15}, "barrier_eV": {"r²SCAN": 1.37, "HSE06": 1.4, "DD-PBE0": 1.4, "HISS": 1.41, "HSE06, relaxed": 1.41}, "barrier's_range_across_methods": {"eV": 0.03, "percent_of_their_mean": 3}, "zero-point_change_eV": 0.0, "rates": {"100 °C": {"prefactor_THz": 22.0, "log10_of_the_rate_per_second": {"r²SCAN": -5.2, "HSE06": -5.5, "DD-PBE0": -5.6, "HISS": -5.7, "HSE06, relaxed": -5.7}, "range_in_decades": 0.5}, "250 °C": {"prefactor_THz": 25.0, "log10_of_the_rate_per_second": {"r²SCAN": 0.2, "HSE06": -0.1, "DD-PBE0": -0.1, "HISS": -0.2, "HSE06, relaxed": -0.2}, "range_in_decades": 0.3}, "400 °C": {"prefactor_THz": 27.0, "log10_of_the_rate_per_second": {"r²SCAN": 3.1, "HSE06": 3.0, "DD-PBE0": 2.9, "HISS": 2.9, "HSE06, relaxed": 2.9}, "range_in_decades": 0.3}}}, {"hop": "the spare oxide ion moves on", "the_spare's_place_moves,_whichever_O_takes_it,_by_Å": 4.65, "saddles_on_the_way": 1, "film's_change": {"furthest_move": "O by 2.07 Å", "move_over_0.5_Å": "4 O and 2 Zn", "bonds_broken": "1 Ga–O and 6 Zn–O", "bonds_made": "1 In–O, 1 Ga–O and 6 Zn–O"}, "saddle": {"its_unstable_mode_moves_most": "O", "moving_O's_metals": "Ga at 1.81 Å (4 O), Zn at 1.93 Å (4 O), In at 2.39 Å (6 O)", "atoms_within_3.5_Å_of_the_moving_O_xyz": "O 0.00 0.00 0.00; Ga -1.26 -0.72 -1.09; Zn 1.59 0.97 0.51; In -1.31 1.98 0.25; Zn 1.70 -1.78 -0.60; O -2.59 0.28 -0.29; O 2.55 0.10 -0.96; O -0.30 -0.61 -2.66; O -1.21 0.04 2.51; O 0.74 2.70 0.71; O 1.95 -0.10 2.25; Zn 1.53 0.21 -2.68; Ga 0.34 -0.83 2.97; O 0.44 -3.08 0.14; Zn -2.72 -0.71 1.49; O -1.99 -2.42 -0.95", "imaginary_wavenumber_cm⁻¹": 140}, "end": {"it_is": "an oxide ion", "its_anions": [{"atom": "O", "its_metals_(and_how_many_O_each_has)": "Ga at 1.92 Å (5 O), Zn at 1.97 Å (4 O), Zn at 1.98 Å (4 O), In at 2.07 Å (6 O)", "Bader_charge_e": -1.31}]}, "end_over_the_start_eV": {"r²SCAN": 1.07, "HSE06": 1.07, "DD-PBE0": 1.05, "HISS": 1.0, "HSE06, relaxed": 1.07}, "barrier_eV": {"r²SCAN": 1.49, "HSE06": 1.57, "DD-PBE0": 1.58, "HISS": 1.62, "HSE06, relaxed": 1.57}, "barrier's_range_across_methods": {"eV": 0.13, "percent_of_their_mean": 8}, "zero-point_change_eV": -0.03, "rates": {"100 °C": {"prefactor_THz": 190.0, "log10_of_the_rate_per_second": {"r²SCAN": -5.9, "HSE06": -6.9, "DD-PBE0": -7.1, "HISS": -7.6, "HSE06, relaxed": -7.0}, "range_in_decades": 1.7}, "250 °C": {"prefactor_THz": 190.0, "log10_of_the_rate_per_second": {"r²SCAN": -0.1, "HSE06": -0.8, "DD-PBE0": -0.9, "HISS": -1.3, "HSE06, relaxed": -0.9}, "range_in_decades": 1.2}, "400 °C": {"prefactor_THz": 190.0, "log10_of_the_rate_per_second": {"r²SCAN": 3.1, "HSE06": 2.5, "DD-PBE0": 2.5, "HISS": 2.1, "HSE06, relaxed": 2.5}, "range_in_decades": 0.9}}}, {"hop": "the spare oxide ion moves on", "the_spare's_place_moves,_whichever_O_takes_it,_by_Å": 2.6, "saddles_on_the_way": 4, "film's_change": {"furthest_move": "O by 1.73 Å", "move_over_0.5_Å": "11 O, 3 Zn and 1 Ga", "bonds_broken": "1 In–O, 2 Ga–O and 4 Zn–O", "bonds_made": "4 In–O, 2 Ga–O and 2 Zn–O"}, "saddle": {"its_unstable_mode_moves_most": "O", "moving_O's_metals": "Ga at 1.81 Å (4 O), Zn at 1.87 Å (4 O), Ga at 2.23 Å (5 O)", "atoms_within_3.5_Å_of_the_moving_O_xyz": "O 0.00 0.00 0.00; Ga 0.64 1.52 0.76; Zn -1.53 -0.83 -0.69; Ga 0.71 0.74 -1.98; Ga 0.49 -0.98 2.32; O -0.66 -0.50 -2.44; O 1.50 2.01 -0.77; O 1.64 0.55 2.02; O -0.39 -2.50 1.63; O -0.37 2.69 1.67; O -3.10 0.44 -0.69", "imaginary_wavenumber_cm⁻¹": 173}, "end": {"it_is": "an oxide ion", "its_anions": [{"atom": "O", "its_metals_(and_how_many_O_each_has)": "Ga at 1.90 Å (5 O), Ga at 1.90 Å (5 O), Zn at 2.03 Å (4 O)", "Bader_charge_e": -1.31}]}, "end_over_the_start_eV": {"r²SCAN": 1.25, "HSE06": 1.34, "DD-PBE0": 1.34, "HISS": 1.36, "HSE06, relaxed": 1.34}, "barrier_eV": {"r²SCAN": 1.59, "HSE06": 1.67, "DD-PBE0": 1.69, "HISS": 1.78, "HSE06, relaxed": 1.67}, "barrier's_range_across_methods": {"eV": 0.19, "percent_of_their_mean": 11}, "zero-point_change_eV": -0.02, "other_saddles_that_slow_it": [{"over_r²SCAN's_highest_eV": {"r²SCAN": -0.08, "HSE06": -0.05, "DD-PBE0": -0.06, "HISS": -0.06}, "imaginary_wavenumber_cm⁻¹": 96, "zero-point_change_eV": -0.01, "prefactor_THz": {"100 °C": 16.0, "250 °C": 17.0, "400 °C": 17.0}}], "rates": {"100 °C": {"prefactor_THz": 17.0, "log10_of_the_rate_per_second": {"r²SCAN": -8.3, "HSE06": -9.4, "DD-PBE0": -9.7, "HISS": -10.8, "HSE06, relaxed": -9.5}, "range_in_decades": 2.6}, "250 °C": {"prefactor_THz": 16.0, "log10_of_the_rate_per_second": {"r²SCAN": -2.2, "HSE06": -2.9, "DD-PBE0": -3.2, "HISS": -4.0, "HSE06, relaxed": -3.0}, "range_in_decades": 1.8}, "400 °C": {"prefactor_THz": 16.0, "log10_of_the_rate_per_second": {"r²SCAN": 1.2, "HSE06": 0.6, "DD-PBE0": 0.4, "HISS": -0.2, "HSE06, relaxed": 0.5}, "range_in_decades": 1.4}}, "notes": ["Its rates count the other saddle given too, while the barrier and the prefactor beside them are those of r²SCAN's highest alone. A height over it is from single points at both saddles, as the search left them, with spin tested only at a narrow gap. Relaxed HSE06 takes HSE06's.", "Much of the cell rearranges on the way, so its barrier and prefactor may depend strongly on the cell's size."]}], "barriers_of_the_other_hops_that_were_found,_in_r²SCAN_at_the_lower_cutoff_eV": [2.03, 2.04, 2.24, 2.32, 2.5, 2.58], "notes": ["In r²SCAN, another charge's lowest form lies under the top of every hop that was found, so it may sooner change its charge. Doing so in place may take more."]}, {"charge": "0", "start": {"it_is": "a peroxide ion", "bonds": ["O–O at 1.490 Å"], "its_anions": [{"atom": "O", "its_metals_(and_how_many_O_each_has)": "Zn at 1.98 Å (4 O), In at 2.30 Å (6 O), In at 2.33 Å (6 O)", "Bader_charge_e": -0.74}, {"atom": "O", "its_metals_(and_how_many_O_each_has)": "Zn at 2.05 Å (5 O), Zn at 2.30 Å (5 O)", "Bader_charge_e": -0.68}]}, "other_charges'_lowest_forms,_with_electrons_at_the_conduction_edge": {"−1": {"away_Å": 3.2, "over_this_start,_with_that_move_but_no_barrier_eV": {"r²SCAN": -1.43, "HSE06": -1.09, "DD-PBE0": -1.42, "HISS": -1.24, "HSE06, relaxed": -1.13}}, "−2": {"away_Å": 3.2, "over_this_start,_with_that_move_but_no_barrier_eV": {"r²SCAN": -2.28, "HSE06": -2.66, "DD-PBE0": -3.51, "HISS": -3.52, "HSE06, relaxed": -2.72}}}, "search": "36 relaxations at neighbouring places, 22 NEBs and 26 saddles, some of which may be the same", "hops": [{"hop": "the O–O bond passes to another pair of O", "saddles_on_the_way": 1, "film's_change": {"furthest_move": "O by 2.32 Å", "move_over_0.5_Å": "1 O and 1 Zn", "bonds_broken": "1 Ga–O and 2 Zn–O", "bonds_made": "1 In–O and 1 Zn–O"}, "saddle": {"its_unstable_mode_moves_most": "O", "bonds": ["O–O at 2.046 Å", "O–O at 1.923 Å"], "its_anions": [{"atom": "O", "its_metals_(and_how_many_O_each_has)": "Zn at 1.95 Å (5 O), In at 2.15 Å (6 O), In at 2.21 Å (6 O)", "Bader_charge_e": -1.06}, {"atom": "O", "its_metals_(and_how_many_O_each_has)": "Zn at 1.94 Å (4 O), Zn at 1.95 Å (5 O), Zn at 1.98 Å (4 O)", "Bader_charge_e": -1.02}, {"atom": "O", "its_metals_(and_how_many_O_each_has)": "Zn at 1.95 Å (5 O), Zn at 2.11 Å (5 O), Zn at 2.14 Å (5 O)", "Bader_charge_e": -0.68}], "moving_O's_metals": "Zn at 1.95 Å (5 O), Zn at 2.11 Å (5 O), Zn at 2.14 Å (5 O)", "atoms_within_3.5_Å_of_the_moving_O_xyz": "O 0.00 0.00 0.00; O -0.29 1.88 0.29; Zn 0.82 0.67 -1.64; O 0.23 -2.03 -0.09; Zn -1.59 0.74 1.18; Zn 0.73 -1.21 1.60; O -1.16 -0.84 2.20; O 2.72 -0.26 -1.24; O 0.56 -0.96 -2.83; O 2.58 -0.40 1.73; Zn -1.26 2.64 -1.26; O -0.53 1.68 -2.72; In 1.75 -2.24 -1.59; O -3.41 -0.18 0.25; O -2.18 -0.72 -2.64", "imaginary_wavenumber_cm⁻¹": 288}, "end": {"it_is": "a peroxide ion", "bonds": ["O–O at 1.493 Å"], "its_anions": [{"atom": "O", "its_metals_(and_how_many_O_each_has)": "Zn at 1.92 Å (4 O), Zn at 2.01 Å (4 O), Zn at 2.07 Å (4 O)", "Bader_charge_e": -0.76}, {"atom": "O", "its_metals_(and_how_many_O_each_has)": "Zn at 1.93 Å (5 O), Zn at 2.36 Å (5 O)", "Bader_charge_e": -0.65}]}, "end_over_the_start_eV": {"r²SCAN": 0.23, "HSE06": 0.23, "DD-PBE0": 0.23, "HISS": 0.18, "HSE06, relaxed": 0.24}, "barrier_eV": {"r²SCAN": 0.91, "HSE06": 1.35, "DD-PBE0": 1.42, "HISS": 1.66, "HSE06, relaxed": 1.34}, "barrier's_range_across_methods": {"eV": 0.75, "percent_of_their_mean": 56}, "zero-point_change_eV": -0.04, "rates": {"100 °C": {"prefactor_THz": 11.0, "log10_of_the_rate_per_second": {"r²SCAN": 0.7, "HSE06": -5.2, "DD-PBE0": -6.2, "HISS": -9.4, "HSE06, relaxed": -5.1}, "range_in_decades": 10.1}, "250 °C": {"prefactor_THz": 9.2, "log10_of_the_rate_per_second": {"r²SCAN": 4.2, "HSE06": -0.1, "DD-PBE0": -0.8, "HISS": -3.0, "HSE06, relaxed": 0.1}, "range_in_decades": 7.2}, "400 °C": {"prefactor_THz": 8.5, "log10_of_the_rate_per_second": {"r²SCAN": 6.1, "HSE06": 2.8, "DD-PBE0": 2.3, "HISS": 0.5, "HSE06, relaxed": 2.9}, "range_in_decades": 5.6}}}], "barriers_of_the_other_hops_that_were_found,_in_r²SCAN_at_the_lower_cutoff_eV": [1.08, 1.15, 1.3, 1.45, 1.68, 1.78, 1.87], "notes": ["In r²SCAN, HSE06, DD-PBE0, HISS and relaxed HSE06, another charge's lowest form lies under the top of every hop that was found, so it may sooner change its charge in a film that has free electrons. Doing so in place may take more."]}], "note_on_the_runs": "A run of rough relaxations has up to four, with the time of all and the steps of the longest.", "run_times": ["rough r²SCAN relaxations of a search, in our DFT code, 21 runs (163 atoms): 283 to 2,709 s each on 4 vCPUs (AMD EPYC, Intel Xeon).", "rough r²SCAN bands, with their saddles and descents, in our DFT code, 54 runs (163 atoms): 329 to 3,362 s each on 4 vCPUs (AMD EPYC, Intel Xeon).", "r²SCAN saddle search and single point, in our DFT code, 5 runs (163 atoms): 198 to 744 s each on 8 vCPUs (AMD EPYC, Intel Xeon).", "single points in HSE06, DD-PBE0, HISS, with the search for lower states, in our DFT code (163 atoms): 1,286 s on 16 vCPUs (Intel Xeon).", "HSE06 saddle search and single point, in our DFT code (163 atoms): 1,738 s on 16 vCPUs (Intel Xeon).", "r²SCAN relaxation and single point, in our DFT code, 5 runs (163 atoms): 156 to 622 s each on 8 vCPUs (AMD EPYC, Intel Xeon).", "single points in HSE06, DD-PBE0, HISS, with the search for lower states, in our DFT code, 9 runs (163 atoms): 38 to 59 s each on one H100.", "HSE06 relaxation and single point, in our DFT code, 5 runs (163 atoms): 21 to 26 s each on one H100.", "the whole cell's rough r²SCAN force constants, by finite differences, in our DFT code, 8 runs (163 atoms): 162 to 220 s each on one H100.", "HSE06 saddle search and single point, in our DFT code, 4 runs (163 atoms): 27 to 33 s each on one H100.", "single points in r²SCAN, HSE06, DD-PBE0, HISS, with the search for lower states, in our DFT code, 2 runs (163 atoms): 41 to 55 s each on one H100.", "the whole cell's rough r²SCAN force constants, by finite differences, in our DFT code (163 atoms): 12,035 s on 4 vCPUs (AMD EPYC)."]}